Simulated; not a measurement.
{"formula": "TiMo15", "space_group": "Cmmm", "property": "Bader charges", "method": {"name": "r²SCAN, with Bader's analysis of the density", "program": "our DFT code", "known_error": "In our tests on over 100 crystals, our DFT code's and VASP's mean charges of an element differed by 0.01 e in the median, and by about 0.3 e at most, in perchlorates, where our DFT code's match a calculation with all the electrons."}, "notes": ["Sites are numbered by element in the order of the structure's list, and are given only where an element's atoms differ by 0.05 e or more.", "A Bader charge is not an oxidation state: in a salt it's usually smaller, and in an alloy it also counts how the atoms share the space.", "Our own script averages the atoms' charges, and gives any maximum of the density on a bond between two like atoms of a non-metal or metalloid to those atoms.", "Electrons between the atoms, as in an electride, count as an atom's unless the density has a maximum there."], "structure": {"cell": {"a": 6.297, "b": 8.909, "c": 8.909}, "sites": [["Ti", "2a", 0, 0, 0], ["Mo", "2b", 0.5, 0, 0], ["Mo", "2c", 0.5, 0, 0.5], ["Mo", "2d", 0, 0, 0.5], ["Mo", "4e", 0.25, 0.25, 0], ["Mo", "4f", 0.25, 0.25, 0.5], ["Mo", "8n", 0, 0.2488, 0.2493], ["Mo", "8o", 0.2506, 0, 0.2516]], "relaxed_in": "r²SCAN", "starting_structure": "a guess, made by putting other elements into another crystal's structure, and relaxing or resizing it with learned potentials"}, "values": {"mean_charges_e": {"Ti": 1.22, "Mo": -0.08}, "charges_of_unlike_sites_e": {"Mo1": -0.1, "Mo2": 0.02, "Mo3": 0.0, "Mo4": -0.22, "Mo5": -0.01, "Mo6": -0.05, "Mo7": -0.12}, "mean_basin_volumes_Å3": {"Ti": 9.8, "Mo": 16.0}}, "ground_state": {"method": "r²SCAN", "program": "our DFT code", "energy_above_hull_meV_per_atom": 0, "magnetic_order": "none"}, "run_times": {"this_property": ["Our DFT code, r²SCAN single point with Bader charges (16 atoms, 864 k-points): 37 s on 16 vCPUs (AMD EPYC)."]}}